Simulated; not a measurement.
{"formula": "Fr2SnP2", "space_group": "Ibam", "property": "orbital make-up of the electronic states", "method": {"name": "r²SCAN+rVV10, with Löwdin's projections of the states", "program": "our DFT code", "known_error": "In our tests on 61 crystals, our DFT code and VASP agreed within 0.05 eV on a centre and 1 point on a share nine times in ten, but another choice of orbitals often changes a share by 10 to 60% of itself, and typically moves a centre by 0.1 eV, or by 0.3 for an early metal's d and 0.7 for a metal's p."}, "notes": ["Our DFT code projects the states on free atoms' orbitals, made orthogonal by Löwdin's method, and our own script averages over energy, so counts and shares are approximate.", "A shell's centre is the mean energy of the middle 80% of its filled states, over all its element's atoms, and its marks are the means around their 10% and 90% points. Its count includes its share of the bonds, so a formally empty shell has one too.", "Energies are from the valence-band top, and states are counted down to −17 eV. A shell may have gaps between its marks, so its centre is a mean and needn't be a level. Weight in a distant band can pull a mark far out, and the centre too.", "The shares of the highest filled and the lowest empty state are means over any states that are degenerate with them. Those within 0.3 eV can differ, since a flatter band nearby can outweigh that state.", "The rest of the states lies in shells that aren't named, such as most elements' outer s, or in no orbital, as between the atoms. At the lowest empty state it is so large that the named shells are a poor description. Most metals' empty p shells aren't projected on, so their neighbours' counts and shares take in part of that weight.", "These states are calculated without spin–orbit coupling, which would split Sn 5p.", "The remaining notes are on the crystal's structure and ground state.", "Nearly all the compounds of Fr from which the hull is built are copies of like elements' compounds, so a missing competing phase is likelier than usual.", "The gap in r²SCAN+rVV10 is typically 20 to 30% too narrow, by our tests."], "values": {"filled_shells": {"Sn 5s": {"electrons_per_atom": 1.3, "centre_eV": -7.79, "lower_mark_eV": -11.7, "upper_mark_eV": -5.0}, "Sn 5p": {"electrons_per_atom": 2.3, "centre_eV": null, "lower_mark_eV": null, "upper_mark_eV": -1.5}, "P 3p": {"electrons_per_atom": 4.2, "centre_eV": -1.59, "lower_mark_eV": -4.9, "upper_mark_eV": -0.4}}, "shares_within_0.3_eV_of_the_valence_band_top_percent": {"P 3p": 94, "the rest": 5}, "shares_within_0.3_eV_of_the_conduction_band_bottom_percent": {"P 3p": 36, "Sn 5s": 25, "Sn 5p": 3, "the rest": 36}, "shares_of_the_highest_filled_state_percent": {"P 3p": 97, "the rest": 3}, "shares_of_the_lowest_empty_state_percent": {"P 3p": 8, "Sn 5s": 5, "the rest": 88}}, "structure": {"cell": {"a": 7.689, "b": 14.634, "c": 6.767}, "sites": [["Fr", "8j", 0.1569, 0.3494, 0], ["Sn", "4a", 0, 0, 0.25], ["P", "8j", 0.1711, 0.0938, 0]], "relaxed_in": "r²SCAN+rVV10", "starting_structure": "a guess, made by putting other elements into another crystal's structure, with its cell estimated from like compounds, by learned potentials and a fit to DFT's volumes"}, "ground_state": {"method": "r²SCAN+rVV10", "program": "our DFT code", "energy_above_hull_meV_per_atom": 10, "magnetic_order": "none"}, "notes_on_the_results": {"notes": ["Part of Sn 5p lies far down, among the s bands, which pull its lower mark down to −10.1 eV, and can pull its centre too, which comes out at −4.58 eV, so neither is given as a value."]}, "run_times": {"this_property": ["Our DFT code, r²SCAN+rVV10 single point with density of states (10 atoms, 4×4×4 k-mesh, 9×9×9 k-mesh for the density of states): 58 s on 16 vCPUs (Intel Xeon)."]}}